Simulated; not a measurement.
{"formula": "Y3Pt2", "space_group": "R-3", "property": "orbital make-up of the electronic states", "method": {"name": "r²SCAN, with Löwdin's projections of the states", "program": "our DFT code", "known_error": "In our tests on 61 crystals, our DFT code and VASP agreed within 0.05 eV on a centre and 1 point on a share nine times in ten, but another choice of orbitals often changes a share by 10 to 60% of itself, and typically moves a centre by 0.1 eV, or by 0.3 for an early metal's d and 0.7 for a metal's p."}, "notes": ["Our DFT code projects the states on free atoms' orbitals, made orthogonal by Löwdin's method, and our own script averages over energy, so counts and shares are approximate.", "A shell's centre is the mean energy of the middle 80% of its filled states, over all its element's atoms, and its marks are the means around their 10% and 90% points. Its count includes its share of the bonds, so a formally empty shell has one too.", "Energies are from the Fermi level, and states are counted down to −12 eV, or −17 for Y 4d. A shell may have gaps between its marks, so its centre is a mean and needn't be a level. Weight in a distant band can pull a mark far out, and the centre too.", "Densities of states are of both spins, and are converged to about 5%, except beside narrow peaks and in dips. Those at the Fermi level are averaged over about 0.1 eV, so beside a steep edge they take in its tail.", "The rest of the states lies in shells that aren't named, such as most elements' outer s, or in no orbital, as between the atoms. Most metals' empty p shells aren't projected on, so their neighbours' counts and shares take in part of that weight.", "The d shell of Y is wide enough to take in part of the neighbours' states, so its weight in the filled states and at the Fermi level can be too high.", "These states are calculated without spin–orbit coupling, which would split Pt 5d."], "structure": {"cell": {"a": 8.695, "c": 16.728}, "sites": [["Y", "3a", 0, 0, 0], ["Y", "6c", 0, 0, 0.1985], ["Y", "18f", 0.0085, 0.259, 0.5924], ["Pt", "18f", 0.0165, 0.6177, 0.5707]], "relaxed_in": "r²SCAN", "starting_structure": "a guess, made by putting other elements into another crystal's structure, and relaxing or resizing it with learned potentials"}, "values": {"filled_shells": {"Y 4d": {"electrons_per_atom": 2.0, "centre_eV": -2.39, "lower_mark_eV": -4.6, "upper_mark_eV": -0.2}, "Pt 5d": {"electrons_per_atom": 9.0, "centre_eV": -3.67, "lower_mark_eV": -4.4, "upper_mark_eV": -2.8}}, "states_at_the_fermi_level_per_eV_per_atom": 1.13, "mean_states_per_eV_per_atom_in_ranges_from_the_fermi_level": {"−1.5 to 0 eV": 0.52, "−0.3 to 0 eV": 0.91, "0 to 0.3 eV": 0.93, "0 to 1.5 eV": 1.0}, "shares_at_the_fermi_level_percent": {"Y 4d": 72, "Pt 5d": 6, "the rest": 22}, "states_at_the_fermi_level_per_eV_per_atom_of_its_element": {"Y 4d": 1.36, "Pt 5d": 0.16}}, "ground_state": {"method": "r²SCAN", "program": "our DFT code", "energy_above_hull_meV_per_atom": 11, "magnetic_order": "none"}, "notes_on_the_results": {"notes": ["Within 1.5 eV of the Fermi level the density of states, per eV and atom and averaged over about 0.1 eV, is highest (1.28) at +0.95 eV. Within 1.5 eV of the Fermi level it is lowest (0.30) at −0.75 eV."]}, "run_times": {"this_property": ["Our DFT code, r²SCAN single point with density of states (15 atoms, 5×5×5 k-mesh, 10×10×10 k-mesh for the density of states): 50 s on 16 vCPUs (Intel Xeon)."]}}